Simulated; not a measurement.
{"material": "Pnma GdAlO₃(001) on Immm Rb₂PtS₂(001)", "family": "junctions of semiconductors and insulators", "design": {"substrate": "Rb2PtS2", "film": "GdAlO3", "fit": 1}, "method": "One abrupt interface between two stoichiometric slabs in vacuum, at 0 K, with the film strained to the substrate. Each crystal was relaxed beforehand in r²SCAN+rVV10 in VASP. The learned potential PET-MAD ranked its faces and endings, and with D3 chose the arrangement, and but for a ferromagnet set the film's thinning and inner displacements and each slab's far face, which DFT holds as they are. r²SCAN+rVV10 in our DFT code (PAW, 480 eV, dipole correction) relaxed up to 6 Å on each side of the interface, and the same atoms of each slab alone, for up to three pairs of endings. The values are those of the pair with the highest work of separation less what its two cuts cost in the potential. Band edges are those of the unstrained bulk crystals in HSE06, plus any spin–orbit shift from r²SCAN in VASP, lined up by the atoms' potentials in each slab's middle, and followed to the interface along any field there.", "check_against_measurements": {"summary": "The valence offsets were compared with published measurements on 103 pairs, whatever face was measured, and the conduction offsets on 40, many of them derived from measured gaps. They were 0.91 and 0.93 eV off (root mean square). Half of the valence offsets were within 0.38 eV, but 19 missed by over 1 eV, and the worst by 3.9 eV. Sorted afterwards, those with a face that is said to be made neutral by a partly filled plane, or with a warning of a field, did no better than predicting no change, and those with a gap of over 6 eV were about 1.2 eV off. The work and the dipole are unchecked. About a fifth of the library was added after this comparison: most of its magnets, ordered alloys and semimetals, every crystal of over 24 atoms, and those with Pr, Nd or a noble gas.", "properties": {"valence offset": {"bar": "missed, with a mean error in a change of 0.92 eV, against a bar of 0.35 and 1.76 for predicting no change", "least_change_taken_as_resolved": "0.95 eV"}, "conduction offset": {"bar": "missed, with a mean error in a change of 0.70 eV, against a bar of 0.35 and 1.42 for predicting no change", "least_change_taken_as_resolved": "0.95 eV"}}}, "warnings": ["The 4f electrons of Gd are held in the core, as for a trivalent atom.", "Nothing tests whether the two crystals would react, or whether this interface could be grown. Other faces, endings or oxygen contents can give very different values."], "caution": "Some of these results are doubtful; see the notes after them.", "substrate": {"formula": "Rb2PtS2", "space_group": "Immm", "lattice_lengths_A": [3.641, 7.262, 9.792], "face": "(001)", "cells_in_the_ending": 1, "outer_planes_before_relaxing": "Rb, PtS₂ at 1.9 Å", "hse06_gap_eV": 2.41, "spin_orbit_coupling_included": true, "bare_ionisation_energy_eV": 2.34, "bare_electron_affinity_eV": -0.07}, "film": {"formula": "GdAlO3", "space_group": "Pnma", "lattice_lengths_A": [5.278, 7.403, 5.214], "face": "(001)", "cells_in_the_ending": 1, "outer_planes_before_relaxing": "O₂, O at 0.7 Å, Gd₂Al₂ at 1.1 Å, O at 1.5 Å", "hse06_gap_eV": 6.84, "spin_orbit_coupling_included": true, "bare_ionisation_energy_eV": 7.63, "bare_electron_affinity_eV": 0.8}, "fit": "2 cells of GdAlO₃(001) on 3 of Rb₂PtS₂(001), with [010] along [010], in 79.3 Å² and 215 atoms; the film is strained by +3.5% and −1.9% in the plane and −0.3% along its normal", "values": {"valence_offset_eV": -4.41, "conduction_offset_eV": 0.02, "work_of_separation_J_per_m2": 0.36, "shortest_distance_across_A": 2.83, "interface_dipole_eV": 0.88, "alignment": "between types I and II, as the two conduction edges are nearly level"}, "standard_errors": {}, "definitions": {"valence_offset_eV": "The film's valence edge less the substrate's.", "conduction_offset_eV": "The film's conduction edge less the substrate's.", "work_of_separation_J_per_m2": "The energy to part the interface into two relaxed slabs, with the film still strained.", "shortest_distance_across_A": "The shortest distance between an atom of the substrate and one of the film.", "interface_dipole_eV": "How far joining raises the film's levels against the substrate's, from where a common vacuum level puts them."}, "search": ["the learned potential PET-MAD, with D3's dispersion, relaxed 32 placings of 2 pairs of endings, and has a work of separation of 0.43 J/m² for this one", "Rb₂PtS₂ ends, before relaxing and in one cell of its face, in Rb, PtS₂ at 1.9 Å", "GdAlO₃ ends, before relaxing and in one cell of its face, in O₂, O at 0.7 Å, Gd₂Al₂ at 1.1 Å, O at 1.5 Å", "the potential has no spin, and was given Y in place of Gd"], "other_endings": ["in the same DFT with GdAlO₃ ending in O, O at 0.4 Å, O at 1.1 Å, Gd₂Al₂ at 1.5 Å, which ranks 0.22 J/m² behind: valence offset −4.89 eV, conduction offset −0.46 eV, dipole +0.81 eV and work of separation 0.29 J/m²"], "bonding": "shortest distance across 2.83 Å (O–Rb, the film's atom first); contacts within 1.17 times their covalent radii and 0.7 Å of both atoms' shortest: O–Rb 7.6 per nm² at 2.83–3.14 Å, Gd–Rb 2.5 per nm² at 3.50–3.52 Å", "structure": {"cell_A": [[0.0, 7.262, 0.0], [-10.924, 0.0, 0.0], [0.0, 0.0, 56.0]], "symbols": "Rb Pt S S Rb Rb Pt S S Rb Rb Pt S S Rb Rb Pt S S Rb Rb Pt S S Rb Rb Pt S S Rb Rb Pt S S Rb Rb Pt S S Rb Rb Pt S S Rb Rb Pt S S Rb Rb Pt S S Rb Rb Pt S S Rb Rb Pt S S Rb Rb Pt S S Rb Rb Pt S S Rb O O O Gd Al Al Gd O O O O O O Gd Al Al Gd O O O O O O Gd Al Al Gd O O O O O O Gd Al Al Gd O O O O O O Gd Al Al Gd O O O O O O Gd Al Al Gd O O O O O O Gd Al Al Gd O O O O O O Gd Al Al Gd O O O O O O Gd Al Al Gd O O O O O O Gd Al Al Gd O O O O O O Gd Al Al Gd O O O O O O Gd Al Al Gd O O O O O O Gd Al Al Gd O O O O O O Gd Al Al Gd O O O", "substrate_atoms": 75, "positions_from_the_learned_potential_A": [[-5.46, 3.63, 6.69], [-5.47, 0.0, 8.35], [-7.29, 1.52, 8.35], [-7.29, 5.74, 8.35], [-5.47, 3.63, 10.31], [-7.28, 7.26, 11.38], [-7.28, 3.63, 13.28], [-5.46, 5.16, 13.28], [-5.46, 2.1, 13.28], [-7.28, 0.0, 15.16], [-5.46, 3.63, 16.3], [-5.46, 0.0, 18.18], [-7.28, 1.53, 18.18], [-7.28, 5.74, 18.18], [-5.46, 3.63, 20.06], [-7.28, 0.0, 21.2], [-7.28, 3.63, 23.08], [-5.46, 5.16, 23.08], [-5.46, 2.1, 23.08], [-7.28, 7.26, 25.03], [-5.42, 3.62, 26.13], [-5.41, 7.25, 28.05], [-7.24, 1.51, 28.02], [-7.24, 5.74, 28.03], [-5.49, 3.62, 29.72], [-1.82, 3.63, 6.69], [-1.83, 0.0, 8.35], [-3.65, 1.52, 8.35], [-3.65, 5.74, 8.35], [-1.83, 3.63, 10.31], [-3.64, 7.26, 11.38], [-3.64, 3.63, 13.28], [-1.82, 5.16, 13.28], [-1.82, 2.1, 13.28], [-3.64, 0.0, 15.16], [-1.82, 3.63, 16.3], [-1.82, 0.0, 18.18], [-3.64, 1.53, 18.18], [-3.64, 5.74, 18.18], [-1.82, 3.63, 20.06], [-3.64, 0.0, 21.2], [-3.64, 3.63, 23.08], [-1.82, 5.16, 23.08], [-1.82, 2.1, 23.08], [-3.64, 7.26, 25.02], [-1.79, 3.62, 26.12], [-1.77, 7.25, 27.97], [-3.6, 1.51, 28.01], [-3.6, 5.74, 28.01], [-1.68, 3.63, 29.73], [-9.1, 3.63, 6.69], [-9.11, 0.0, 8.35], [-0.0, 1.52, 8.35], [-0.01, 5.74, 8.35], [-9.11, 3.63, 10.31], [-10.92, 7.26, 11.38], [0.0, 3.63, 13.28], [-9.1, 5.16, 13.28], [-9.1, 2.1, 13.28], [0.0, 0.0, 15.16], [-9.1, 3.63, 16.3], [-9.1, 0.0, 18.18], [0.0, 1.53, 18.18], [0.0, 5.74, 18.18], [-9.1, 3.63, 20.06], [0.0, 0.0, 21.2], [0.0, 3.63, 23.08], [-9.1, 5.16, 23.08], [-9.1, 2.1, 23.08], [-10.91, 7.26, 24.98], [-9.05, 3.63, 26.1], [-9.06, 7.26, 28.04], [-10.87, 1.51, 27.94], [-10.87, 5.74, 27.94], [-9.05, 3.59, 29.71], [-3.62, 5.34, 49.31], [-3.62, 2.0, 49.31], [-1.92, 0.04, 48.76], [-4.76, 3.67, 48.5], [-2.04, 1.83, 48.38], [-2.04, 5.51, 48.38], [-4.31, 0.04, 48.49], [-7.09, 3.67, 48.32], [-5.74, 5.76, 47.43], [-5.74, 1.58, 47.43], [-2.96, 5.76, 46.81], [-2.96, 1.58, 46.81], [-4.44, 3.67, 46.3], [-6.97, 0.04, 45.97], [-4.6, 1.86, 45.87], [-4.6, 5.48, 45.87], [-2.18, 3.67, 45.77], [-4.74, 0.04, 45.45], [-6.2, 5.17, 44.81], [-6.2, 2.17, 44.82], [-3.49, 5.16, 44.31], [-3.49, 2.18, 44.31], [-2.01, 0.04, 43.69], [-4.92, 3.67, 43.34], [-1.86, 1.85, 43.29], [-1.86, 5.49, 43.29], [-4.27, 0.04, 43.24], [-7.18, 3.67, 42.89], [-5.69, 5.77, 42.23], [-5.69, 1.57, 42.23], [-2.96, 5.77, 41.76], [-2.96, 1.57, 41.76], [-4.45, 3.67, 41.09], [-7.0, 0.04, 40.74], [-4.59, 1.85, 40.69], [-4.59, 5.49, 40.69], [-2.19, 3.67, 40.64], [-4.74, 0.04, 40.29], [-6.23, 5.2, 39.63], [-6.23, 2.14, 39.63], [-3.49, 5.2, 39.16], [-3.49, 2.14, 39.16], [-2.01, 0.04, 38.49], [-4.92, 3.67, 38.14], [-1.86, 1.85, 38.09], [-1.86, 5.49, 38.09], [-4.27, 0.04, 38.04], [-7.18, 3.67, 37.69], [-5.71, 5.82, 37.02], [-5.71, 1.52, 37.02], [-2.99, 5.8, 36.56], [-2.99, 1.53, 36.55], [-4.45, 3.67, 35.87], [-7.03, 0.04, 35.58], [-4.58, 1.83, 35.51], [-4.58, 5.51, 35.51], [-2.2, 3.67, 35.45], [-4.78, 0.04, 35.02], [-6.23, 5.17, 34.52], [-6.23, 2.17, 34.52], [-3.42, 5.23, 33.96], [-3.42, 2.11, 33.96], [-2.09, 0.04, 33.0], [-4.89, 3.67, 33.11], [-1.71, 1.88, 32.99], [-1.71, 5.46, 32.99], [-4.46, 0.04, 32.78], [-7.33, 3.67, 32.42], [-5.55, 5.58, 32.05], [-5.55, 1.76, 32.04], [-9.08, 5.34, 49.31], [-9.08, 2.0, 49.31], [-7.39, 0.04, 48.76], [-10.22, 3.67, 48.5], [-7.5, 1.83, 48.38], [-7.5, 5.51, 48.38], [-9.77, 0.04, 48.49], [-1.62, 3.67, 48.32], [-0.28, 5.76, 47.43], [-0.28, 1.58, 47.43], [-8.42, 5.76, 46.81], [-8.42, 1.58, 46.81], [-9.9, 3.67, 46.3], [-1.51, 0.04, 45.97], [-10.06, 1.86, 45.87], [-10.06, 5.48, 45.87], [-7.64, 3.67, 45.77], [-10.2, 0.04, 45.45], [-0.74, 5.17, 44.81], [-0.74, 2.17, 44.82], [-8.95, 5.16, 44.31], [-8.95, 2.18, 44.31], [-7.47, 0.04, 43.69], [-10.38, 3.67, 43.34], [-7.32, 1.85, 43.29], [-7.32, 5.49, 43.29], [-9.73, 0.04, 43.24], [-1.72, 3.67, 42.89], [-0.23, 5.77, 42.23], [-0.23, 1.57, 42.23], [-8.42, 5.77, 41.76], [-8.42, 1.57, 41.76], [-9.91, 3.67, 41.09], [-1.53, 0.04, 40.74], [-10.05, 1.85, 40.69], [-10.05, 5.49, 40.69], [-7.65, 3.67, 40.64], [-10.2, 0.04, 40.29], [-0.76, 5.2, 39.63], [-0.76, 2.14, 39.63], [-8.96, 5.2, 39.16], [-8.96, 2.14, 39.16], [-7.47, 0.04, 38.49], [-10.38, 3.67, 38.14], [-7.32, 1.85, 38.09], [-7.32, 5.49, 38.09], [-9.73, 0.04, 38.04], [-1.72, 3.67, 37.69], [-0.24, 5.82, 37.03], [-0.24, 1.52, 37.03], [-8.45, 5.8, 36.55], [-8.45, 1.54, 36.55], [-9.92, 3.67, 35.87], [-1.54, 0.04, 35.61], [-10.03, 1.83, 35.5], [-10.03, 5.51, 35.5], [-7.66, 3.67, 35.47], [-10.21, 0.04, 35.0], [-0.76, 5.19, 34.54], [-0.76, 2.15, 34.54], [-8.88, 5.22, 33.94], [-8.88, 2.12, 33.93], [-7.55, 0.04, 33.0], [-10.37, 3.67, 33.08], [-7.16, 1.9, 32.95], [-7.16, 5.44, 32.95], [-9.91, 0.04, 32.75], [-1.86, 3.67, 32.57], [-0.11, 5.58, 32.04], [-0.11, 1.77, 32.03]], "relaxed_positions_A": [[-5.46, 3.63, 6.69], [-5.47, 0.0, 8.35], [-7.29, 1.52, 8.35], [-7.29, 5.74, 8.35], [-5.47, 3.63, 10.31], [-7.28, 7.26, 11.38], [-7.28, 3.63, 13.28], [-5.46, 5.16, 13.28], [-5.46, 2.1, 13.28], [-7.28, 0.0, 15.16], [-5.46, 3.63, 16.3], [-5.46, 0.0, 18.18], [-7.28, 1.53, 18.18], [-7.28, 5.74, 18.18], [-5.46, 3.63, 20.06], [-7.28, 0.0, 21.2], [-7.28, 3.63, 23.08], [-5.46, 5.16, 23.08], [-5.46, 2.1, 23.08], [-7.28, 7.27, 24.98], [-5.43, 3.63, 26.09], [-5.44, 7.27, 28.14], [-7.27, 1.51, 28.0], [-7.27, 5.76, 27.97], [-5.56, 3.65, 29.54], [-1.82, 3.63, 6.69], [-1.83, 0.0, 8.35], [-3.65, 1.52, 8.35], [-3.65, 5.74, 8.35], [-1.83, 3.63, 10.31], [-3.64, 7.26, 11.38], [-3.64, 3.63, 13.28], [-1.82, 5.16, 13.28], [-1.82, 2.1, 13.28], [-3.64, 0.0, 15.16], [-1.82, 3.63, 16.3], [-1.82, 0.0, 18.18], [-3.64, 1.53, 18.18], [-3.64, 5.74, 18.18], [-1.82, 3.63, 20.06], [-3.64, 0.0, 21.2], [-3.64, 3.63, 23.08], [-1.82, 5.16, 23.08], [-1.82, 2.1, 23.08], [-3.63, 7.26, 25.09], [-1.83, 3.63, 26.09], [-1.79, 7.27, 28.06], [-3.6, 1.5, 28.28], [-3.61, 5.77, 28.24], [-1.61, 3.65, 29.62], [-9.1, 3.63, 6.69], [-9.11, 0.0, 8.35], [-0.0, 1.52, 8.35], [-0.01, 5.74, 8.35], [-9.11, 3.63, 10.31], [-10.92, 7.26, 11.38], [0.0, 3.63, 13.28], [-9.1, 5.16, 13.28], [-9.1, 2.1, 13.28], [0.0, 0.0, 15.16], [-9.1, 3.63, 16.3], [-9.1, 0.0, 18.18], [0.0, 1.53, 18.18], [0.0, 5.74, 18.18], [-9.1, 3.63, 20.06], [0.0, 0.0, 21.2], [0.0, 3.63, 23.08], [-9.1, 5.16, 23.08], [-9.1, 2.1, 23.08], [-10.92, 7.27, 24.92], [-9.08, 3.63, 26.03], [-9.09, 7.27, 27.98], [-10.9, 1.52, 27.86], [-10.9, 5.76, 27.84], [-9.13, 3.65, 29.54], [-3.65, 5.33, 49.14], [-3.64, 1.99, 49.14], [-1.95, 0.03, 48.59], [-4.78, 3.66, 48.33], [-2.07, 1.82, 48.2], [-2.07, 5.5, 48.2], [-4.33, 0.03, 48.32], [-7.11, 3.66, 48.14], [-5.77, 5.75, 47.26], [-5.77, 1.57, 47.26], [-2.98, 5.75, 46.63], [-2.98, 1.57, 46.63], [-4.46, 3.66, 46.13], [-7.0, 0.03, 45.8], [-4.63, 1.85, 45.7], [-4.63, 5.47, 45.7], [-2.2, 3.66, 45.6], [-4.76, 0.03, 45.28], [-6.22, 5.16, 44.64], [-6.22, 2.16, 44.64], [-3.51, 5.15, 44.14], [-3.51, 2.17, 44.14], [-2.03, 0.03, 43.52], [-4.94, 3.66, 43.17], [-1.89, 1.85, 43.12], [-1.89, 5.48, 43.12], [-4.29, 0.03, 43.07], [-7.2, 3.66, 42.72], [-5.71, 5.77, 42.05], [-5.71, 1.56, 42.05], [-2.98, 5.77, 41.59], [-2.98, 1.56, 41.59], [-4.47, 3.66, 40.92], [-7.02, 0.03, 40.57], [-4.62, 1.85, 40.52], [-4.62, 5.48, 40.52], [-2.21, 3.66, 40.47], [-4.76, 0.03, 40.12], [-6.25, 5.19, 39.45], [-6.25, 2.13, 39.45], [-3.52, 5.19, 38.99], [-3.52, 2.14, 38.99], [-2.03, 0.03, 38.32], [-4.94, 3.66, 37.97], [-1.89, 1.85, 37.92], [-1.89, 5.48, 37.92], [-4.29, 0.03, 37.87], [-7.2, 3.66, 37.52], [-5.74, 5.73, 36.86], [-5.74, 1.59, 36.86], [-3.04, 5.78, 36.4], [-3.04, 1.54, 36.4], [-4.41, 3.66, 35.56], [-7.21, 0.03, 35.17], [-4.63, 1.79, 35.32], [-4.63, 5.54, 35.32], [-2.14, 3.66, 35.3], [-4.9, 0.03, 34.87], [-6.19, 5.13, 34.29], [-6.19, 2.19, 34.29], [-3.33, 5.5, 33.79], [-3.33, 1.83, 33.79], [-1.65, 0.03, 32.8], [-4.59, 3.66, 32.91], [-1.68, 1.92, 32.76], [-1.68, 5.4, 32.76], [-4.71, 0.03, 32.42], [-7.75, 3.66, 32.3], [-5.58, 5.36, 31.81], [-5.59, 1.96, 31.81], [-9.11, 5.33, 49.14], [-9.11, 1.99, 49.14], [-7.41, 0.03, 48.59], [-10.25, 3.66, 48.33], [-7.53, 1.82, 48.2], [-7.53, 5.5, 48.2], [-9.79, 0.03, 48.32], [-1.65, 3.66, 48.14], [-0.31, 5.75, 47.26], [-0.31, 1.57, 47.26], [-8.45, 5.75, 46.63], [-8.45, 1.57, 46.63], [-9.92, 3.66, 46.13], [-1.54, 0.03, 45.8], [-10.09, 1.85, 45.7], [-10.09, 5.47, 45.7], [-7.66, 3.66, 45.6], [-10.23, 0.03, 45.28], [-0.76, 5.16, 44.64], [-0.76, 2.16, 44.64], [-8.98, 5.15, 44.14], [-8.98, 2.17, 44.14], [-7.49, 0.03, 43.52], [-10.41, 3.66, 43.17], [-7.35, 1.85, 43.12], [-7.35, 5.48, 43.12], [-9.75, 0.03, 43.07], [-1.74, 3.66, 42.72], [-0.25, 5.77, 42.05], [-0.25, 1.56, 42.05], [-8.44, 5.77, 41.59], [-8.45, 1.56, 41.59], [-9.93, 3.66, 40.92], [-1.56, 0.03, 40.57], [-10.08, 1.85, 40.52], [-10.08, 5.48, 40.52], [-7.67, 3.66, 40.47], [-10.22, 0.03, 40.12], [-0.79, 5.19, 39.45], [-0.79, 2.13, 39.45], [-8.98, 5.19, 38.99], [-8.98, 2.14, 38.99], [-7.49, 0.03, 38.32], [-10.41, 3.66, 37.97], [-7.35, 1.85, 37.92], [-7.35, 5.48, 37.92], [-9.75, 0.03, 37.87], [-1.74, 3.66, 37.52], [-0.28, 5.74, 36.86], [-0.28, 1.58, 36.86], [-8.5, 5.79, 36.41], [-8.5, 1.54, 36.41], [-9.88, 3.66, 35.59], [-1.73, 0.03, 35.2], [-10.08, 1.79, 35.33], [-10.08, 5.53, 35.33], [-7.6, 3.66, 35.31], [-10.33, 0.03, 34.88], [-0.71, 5.14, 34.29], [-0.71, 2.19, 34.29], [-8.8, 5.46, 33.8], [-8.8, 1.86, 33.8], [-7.18, 0.03, 32.77], [-10.1, 3.66, 32.91], [-7.15, 1.95, 32.74], [-7.15, 5.38, 32.74], [-10.17, 0.03, 32.48], [-2.24, 3.66, 32.4], [-0.12, 5.36, 31.78], [-0.12, 1.96, 31.78]], "largest_force_eV_per_A": 0.056}, "notes_on_the_results": {"known_limit": "Where our DFT code holds a lanthanide's 4f shell in the core, it uses pslibrary's PAW files with an added f projector. That projector was set by agreement with VASP, so a repeat in VASP isn't wholly independent. Where a line on other endings gives only their values, their warnings weren't printed. Such an ending may have a field, charge in its bands, next to no gap or rearranged atoms, as about half of those in a test of junctions did. Our DFT code often warns that a k-mesh, which is shifted off Γ, lacks the crystal's symmetry. For 107 bulk crystals with that warning, the HSE06 gaps were within 0.1 eV of VASP's. Its effect on the slabs is untested.", "warnings": ["In the slab of GdAlO₃, the elements' potentials have shifted from the bulk's by amounts that differ by 0.39 eV, and their mean places its edges."]}, "run_times": ["structure search with the learned potential PET-MAD and D3 (215 atoms): 651 s on 16 vCPUs (AMD EPYC).", "r²SCAN+rVV10 potentials and edges of a bulk crystal in our DFT code (5 atoms): 21 s on 16 vCPUs (Intel Xeon).", "HSE06 band edges of a bulk crystal in our DFT code (5 atoms): 13 s on 16 vCPUs (AMD EPYC).", "r²SCAN+rVV10 potentials and edges of a bulk crystal in our DFT code (20 atoms): 5 s on 16 vCPUs (AMD EPYC).", "HSE06 band edges of a bulk crystal in our DFT code (20 atoms): 28 s on 16 vCPUs (AMD EPYC).", "r²SCAN+rVV10 relaxation of a slab in our DFT code, 6 runs (140 to 215 atoms): 250 to 7,231 s each on 16 vCPUs (AMD EPYC, Intel Xeon).", "r²SCAN+rVV10 single point of a slab in our DFT code, 4 runs (140 to 215 atoms): 114 to 3,243 s each on 16 vCPUs (AMD EPYC, Intel Xeon).", "r²SCAN+rVV10 relaxation of a slab in our DFT code (75 atoms): 90 s on 16 vCPUs (Intel Xeon).", "r²SCAN+rVV10 single point of a slab in our DFT code (75 atoms): 57 s on 16 vCPUs (Intel Xeon)."]}